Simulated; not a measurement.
{"subject": "a clean grain boundary", "material": "CoSi (B20)", "boundary": "Σ7 (312) twin boundary", "method": "Plane-wave PAW DFT in our DFT code, at 0 K, without vibrations or spin–orbit coupling, with r²SCAN from a ferromagnetic start, as it made the boundary magnetic. The cell is a periodic bicrystal of 176 atoms, with two equivalent boundaries about 13 Å apart. r²SCAN relaxed its atoms (to 0.01 eV/Å, from a shaken start in place of the program's test for saddles) and its third vector, with the other two held at r²SCAN's bulk lattice. The boundary's energy is the bicrystal's excess over the perfect crystal, on the same k-points in the plane. The work of separation is the energy to part one boundary into two faces in the same repeat, so it has no plastic work and no larger reconstruction. The faces are as the cut leaves them, and may keep part of the boundary. r²SCAN relaxed the faces on a coarser mesh, and their energy is on the bicrystal's. The values in PBEsol and RPBE are single points on r²SCAN's structures, scaled evenly to each method's own bulk volume. The bicrystal's mesh has 48 k-points, a Gaussian smearing of 0.15 eV is extrapolated to none, and the smooth cutoff's middle is 510 eV in r²SCAN, 450 eV in PBEsol and 450 eV in RPBE. The search for lower electronic states was on for these energies.", "search": "Potentials only proposed the structures. 1,781 trials, many with annealing, varied the grains' slide and the boundary's number of atoms, in one coincidence cell alone, at the crystal's own composition. Most ran on the learned potential NEP89, and the learned potential PET-MAD ranked the best. The first two searches, which were independent, ended on the same energy. r²SCAN relaxed 3 candidates, and this is the lowest that ended soundly, or the simplest within 0.003 J/m² plus 0.7% of it. The cut is the weakest that the potential found among 133 flat and wavy ones, with the two weakest compared in r²SCAN.", "lab_check": "Our energies of conducting compounds' boundaries have no lab check, as we found no usable measurement.", "our_tests": "These are of samples from all our crystals. Of 62 boundaries searched again, about three times as long and from other seeds, 4 fell by 3 to 5% in energy and no other by over 1%. In 30, grains 1.7 times as thick changed the energy by 1.3% on average (at most 6.5%), and the excess volume by 0.03 Å (10% of its mean). Relaxing 13 again, with no symmetry and the program's own tolerances and test for saddles, left 12 within 0.5%, while one grain of the other transformed. On six, VASP's r²SCAN was within 3% of our DFT code's in the work of separation, and in the energy within 4%, or 0.003 J/m² for a twin of 0.02.", "doubts": ["Its work of separation is an upper bound, as a larger repeat or a further search may find a weaker cut.", "Some of these results are doubtful; see the notes after them."], "geometry": {"relation": "The upper grain is the lower one turned by 180° about the boundary's normal.", "disorientation_deg": 73.4, "lower_grain's_directions": {"x": "[11-2]", "y": "[-241]"}, "r²SCAN_lattice_constants_A": [4.382, 4.382, 4.382], "in_series": ["twins by 180° on planes through [11-2], at 135.6° (twice the plane's angle to (1-10))"]}, "boundary_energy_J_m2": {"r²SCAN": 1.259, "PBEsol": 1.266, "RPBE": 1.098}, "work_of_separation_J_m2": {"r²SCAN": 3.53, "PBEsol": 4.22, "RPBE": 3.1}, "agreement": "The methods agree on the sign of the boundary's energy, and span 13% of r²SCAN's value. The methods agree on the sign of the work of separation, and span 32% of r²SCAN's value.", "r²SCAN_plain_faces": {"about": "r²SCAN relaxed the perfect crystal's slab, 14 Å thick or more and in its smallest repeat, at the flat cut on this plane that the potential found weakest. Where the grains' planes differ, it's the mean of their two slabs. The work to those faces is the work of that cleaving less the boundary's energy.", "work_of_cleaving_the_perfect_crystal_J_m2": 4.72, "work_of_separation_to_those_faces_J_m2": 3.46}, "r²SCAN_form": {"about": "A bond joins unlike atoms within 2.99 Å, so any between like atoms go uncounted. An atom is disturbed if its nearest shells, of twelve or more atoms, lie, as a root mean square, over a tenth of the shortest bond from their places in either grain. A hole's radius is the distance from its middle to the nearest nucleus. Counts are for one boundary.", "excess_volume_A3_per_A2": 0.17, "repeat_in_coincidence_cells": 1, "repeat's_area_A2": 71.9, "the_boundary's_plane_is": "no mirror or glide plane", "disturbed_atoms_per_nm2": 36.2, "net_bonds_missing_per_nm2": 8.3, "bonds_cut_in_separation_per_nm2": 30.6, "shortest_distances_A": {"bicrystal": {"Co–Co": 2.46, "Co–Si": 2.15, "Si–Si": 2.3}, "bulk": {"Co–Co": 2.7, "Co–Si": 2.29, "Si–Si": 2.71}}, "roomiest_hole's_radius_A": {"bicrystal": 1.95, "bulk": 1.79}}, "r²SCAN_sites": {"about": "The 12 most disturbed of the boundary's unlike sites, and then the bulk's.", "columns": ["element", "height_over_the_boundary_A", "in_each_repeat", "bonds", "shortest_bond_A", "mean_bond_A", "voronoi_volume_A3", "bader_charge_e", "moment_muB"], "rows": [["Co", -0.56, 1, 5, 2.24, 2.28, 11.3, -0.55, 0.39], ["Si", 0.55, 1, 6, 2.23, 2.33, 10.9, 0.53, -0.02], ["Co", 0.67, 1, 6, 2.34, 2.41, 12.0, -0.19, 0.79], ["Si", 0.81, 1, 6, 2.15, 2.4, 10.9, 0.43, -0.02], ["Si", -0.74, 1, 6, 2.25, 2.31, 10.5, 0.62, -0.02], ["Co", 0.63, 1, 8, 2.32, 2.39, 10.5, -0.54, 0.1], ["Co", 0.55, 1, 6, 2.15, 2.33, 11.0, -0.67, 0.31], ["Si", -0.66, 1, 7, 2.27, 2.34, 10.4, 0.54, -0.02], ["Si", -0.7, 1, 7, 2.32, 2.44, 11.8, 0.48, -0.01], ["Co", 0.65, 1, 7, 2.25, 2.34, 10.3, -0.68, 0.25], ["Co", -0.67, 1, 7, 2.35, 2.4, 11.4, -0.37, 0.56], ["Co", -0.59, 1, 7, 2.26, 2.38, 11.0, -0.4, 0.22], ["Co", "bulk", null, 7, 2.29, 2.35, 10.5, -0.53, 0.0], ["Si", "bulk", null, 7, 2.29, 2.35, 10.6, 0.53, 0.0]]}, "r²SCAN_other_forms": [{"repeat_in_coincidence_cells": 1, "boundary_energy_J_m2": 1.304, "excess_volume_A3_per_A2": 0.36}, {"repeat_in_coincidence_cells": 1, "boundary_energy_J_m2": 1.323, "excess_volume_A3_per_A2": 0.39}], "r²SCAN_structure": {"about": "The relaxed bicrystal, in Cartesian Å. One boundary lies at z = 13.05, and the other at about 0.", "cell": [[7.156, 6.694, 0.0], [-3.578, 6.694, 0.0], [0.0, 0.0, 26.102]], "atoms": ["Si 2.76 8.72 0.55", "Co 2.55 3.76 0.55", "Co -0.53 6.19 0.63", "Co 2.17 6.37 0.65", "Si -1.05 3.80 0.66", "Co 2.34 12.16 0.67", "Si 6.41 7.77 0.68", "Si -1.35 8.35 0.81", "Si -2.60 5.70 1.54", "Co 4.36 7.46 1.60", "Co 4.03 10.14 1.72", "Si 3.84 5.22 1.73", "Co 1.30 9.91 1.90", "Si 0.83 7.61 1.97", "Si 1.12 4.90 1.99", "Co 0.63 2.66 2.06", "Co -0.98 4.64 2.84", "Si 2.80 2.96 2.84", "Co 6.68 7.04 2.84", "Co -1.38 7.28 2.88", "Si 5.62 9.08 2.96", "Si 2.60 11.42 3.01", "Si 2.94 8.73 3.17", "Co 2.48 6.46 3.23", "Si 4.62 6.74 3.91", "Co 0.80 8.46 4.06", "Co 4.03 4.44 4.08", "Si 0.24 6.22 4.17", "Co 1.32 4.19 4.17", "Si 0.78 1.83 4.21", "Si -2.43 5.84 4.29", "Co 4.24 10.28 4.39", "Si -0.76 3.88 5.11", "Co 2.61 12.28 5.15", "Co 5.80 8.24 5.19", "Co 3.12 8.01 5.33", "Si 2.05 10.05 5.33", "Si 2.60 5.68 5.40", "Si 2.93 2.99 5.50", "Co -1.15 7.42 5.58", "Si 1.02 7.70 6.29", "Co 0.80 2.71 6.34", "Co 0.43 5.39 6.40", "Si 0.25 0.47 6.49", "Co -2.25 5.15 6.50", "Si 4.39 9.50 6.57", "Si 4.73 6.81 6.63", "Co 4.24 4.55 6.75", "Si 2.83 11.54 7.45", "Co 2.60 6.54 7.51", "Co 2.23 9.21 7.56", "Si 2.03 4.29 7.66", "Co -0.47 8.96 7.68", "Si -1.00 6.63 7.76", "Si -0.65 3.94 7.82", "Co 6.03 8.38 7.90", "Si 1.03 1.96 8.64", "Co 4.39 10.37 8.70", "Co -3.14 6.35 8.78", "Si 3.83 8.13 8.81", "Co 4.93 6.11 8.83", "Si 0.81 10.44 8.91", "Si 1.12 7.77 8.97", "Co 0.64 5.51 9.07", "Si 2.82 5.78 9.73", "Co 2.22 3.44 9.89", "Co -1.00 7.49 9.91", "Co -0.48 3.23 10.04", "Si -1.54 5.26 10.06", "Si 6.20 7.65 10.07", "Si 2.95 11.56 10.15", "Co 2.46 9.33 10.26", "Co 4.37 4.64 10.97", "Co 4.00 7.33 11.00", "Si 4.62 9.63 11.01", "Co 1.27 7.03 11.12", "Si 0.79 4.69 11.21", "Si 0.30 9.10 11.25", "Si 1.15 2.03 11.46", "Co -2.89 6.43 11.51", "Si 5.63 6.28 12.07", "Co 6.17 8.42 12.28", "Si 2.82 5.82 12.31", "Si -0.67 6.70 12.36", "Co -1.30 4.45 12.38", "Si 2.60 8.52 12.39", "Co 3.11 10.89 12.46", "Co 2.45 3.60 12.49", "Si 0.81 4.67 13.60", "Co 1.03 9.62 13.61", "Co 4.10 7.19 13.68", "Co 1.41 7.02 13.70", "Si 4.63 9.59 13.71", "Co 1.23 1.23 13.72", "Si -2.83 5.62 13.73", "Si 4.93 5.03 13.87", "Si 6.18 7.69 14.59", "Co -0.79 5.92 14.65", "Co -0.45 3.25 14.77", "Si -0.27 8.16 14.78", "Co 2.28 3.48 14.95", "Si 2.75 5.77 15.02", "Si 2.46 8.49 15.04", "Co 2.95 10.73 15.11", "Co 4.56 8.75 15.89", "Si 0.78 10.43 15.89", "Co -3.10 6.35 15.90", "Co 4.96 6.10 15.93", "Si -2.04 4.31 16.02", "Si 0.98 1.97 16.06", "Si 0.64 4.66 16.22", "Co 1.10 6.92 16.28", "Si -1.04 6.65 16.96", "Co 2.78 4.92 17.11", "Co -0.45 8.95 17.13", "Si 3.34 7.17 17.22", "Co 2.26 9.19 17.22", "Si 2.79 11.56 17.26", "Si 6.01 7.54 17.34", "Co -0.66 3.10 17.44", "Si 4.34 9.51 18.16", "Co 0.96 1.10 18.21", "Co -2.22 5.14 18.25", "Co 0.45 5.37 18.38", "Si 1.53 3.34 18.38", "Si 0.98 7.71 18.45", "Si 0.65 10.40 18.55", "Co 4.72 5.97 18.63", "Si 2.55 5.68 19.34", "Co 2.78 10.68 19.39", "Co 3.15 8.00 19.45", "Si 3.33 12.92 19.55", "Co 5.83 8.24 19.55", "Si -0.81 3.89 19.62", "Si -1.15 6.58 19.68", "Co -0.66 8.84 19.80", "Si 0.75 1.85 20.50", "Co 0.98 6.85 20.56", "Co 1.35 4.18 20.62", "Si 1.55 9.10 20.71", "Co 4.05 4.43 20.73", "Si 4.57 6.76 20.81", "Si 4.23 9.45 20.87", "Co -2.45 5.01 20.95", "Si 2.55 11.43 21.69", "Co -0.81 3.01 21.76", "Co 6.72 7.04 21.83", "Si -0.25 5.25 21.86", "Co -1.35 7.27 21.88", "Si 2.77 2.95 21.96", "Si 2.46 5.61 22.02", "Co 2.94 7.88 22.12", "Si 0.76 7.61 22.78", "Co 1.36 9.95 22.94", "Co 4.58 5.90 22.96", "Co 4.06 10.16 23.09", "Si 5.12 8.13 23.11", "Si -2.62 5.74 23.12", "Si 0.63 1.83 23.21", "Co 1.11 4.06 23.31", "Co -0.79 8.75 24.03", "Co -0.42 6.06 24.05", "Si -1.04 3.76 24.06", "Co 2.31 6.36 24.17", "Si 2.79 8.70 24.26", "Si 3.28 4.29 24.30", "Si 2.43 11.36 24.51", "Co 6.47 6.95 24.56", "Si -2.06 7.11 25.12", "Co -2.59 4.97 25.33", "Si 0.76 7.57 25.36", "Si 4.24 6.68 25.41", "Co 4.88 8.94 25.43", "Si 0.98 4.86 25.45", "Co 0.47 2.50 25.51", "Co 1.13 9.79 25.54"]}, "notes_on_the_results": {"doubts": ["r²SCAN gives this crystal's boundaries and faces moments that are weaker or absent in our other methods, and which may be its error. ", "In r²SCAN the bicrystal is spin-polarised.", "In r²SCAN, PBEsol and RPBE the cleaved cell is spin-polarised."]}, "run_times": ["search for the boundary's low forms, on the learned potential NEP89 (in LAMMPS) and the learned potential PET-MAD, 2 runs: 1,720 to 1,759 s each on 16 vCPUs (AMD EPYC).", "r²SCAN relaxation of the bulk, in our DFT code (8 atoms): 51 s on 16 vCPUs (AMD EPYC).", "r²SCAN relaxation of one form of the boundary, with single points of it and of the perfect crystal, in our DFT code, 3 runs (172 to 176 atoms): 370 to 406 s each on 32 vCPUs (AMD EPYC).", "r²SCAN single points of the bicrystal and the perfect crystal, in our DFT code (176 atoms): 7,014 s on 32 vCPUs (AMD EPYC).", "search for the weakest cut, on the learned potential PET-MAD, 2 runs (176 atoms): 190 to 310 s each on 16 vCPUs (AMD EPYC).", "r²SCAN relaxation and single point of the cleaved cell, in our DFT code, in which at least one calculation stopped for want of memory (176 atoms): 14,681 s on 32 vCPUs (Intel Xeon).", "r²SCAN relaxation and single point of the cleaved cell, in our DFT code, 5 runs (96 to 176 atoms): 127 to 974 s each on one H100.", "r²SCAN relaxation of one form of the boundary, with single points of it and of the perfect crystal, in our DFT code, 3 runs (172 to 176 atoms): 169 to 203 s each on one H100.", "r²SCAN single points of the bicrystal and the perfect crystal, in our DFT code, 3 runs (172 to 176 atoms): 195 to 334 s each on one H100.", "PBEsol relaxation of the bulk, in our DFT code (8 atoms): 31 s on 16 vCPUs (AMD EPYC).", "PBEsol single points of the bicrystal and the perfect crystal, in our DFT code (176 atoms): 40 s on one H100.", "PBEsol single point of the cleaved cell, in our DFT code (176 atoms): 99 s on one H100.", "RPBE relaxation of the bulk, in our DFT code (8 atoms): 30 s on 16 vCPUs (AMD EPYC).", "RPBE single points of the bicrystal and the perfect crystal, in our DFT code (176 atoms): 69 s on one H100.", "RPBE single point of the cleaved cell, in our DFT code (176 atoms): 113 s on one H100.", "search for the perfect crystal's weakest flat cut, on the learned potential PET-MAD (96 atoms): 40 s on 8 vCPUs (Intel Xeon)."]}